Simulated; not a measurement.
{"series": "Adsorption of EtI on H-ended (100) faces", "what_changes": "the semiconductor", "about": "These values are gathered from the members' own records, and the series may have further members that aren't given here. A pair of members is compared in the methods that have both. The methods disagree on it if two put it in opposite orders, each by more than any stated margin, and it's otherwise too close to tell if one is within that margin. Signs are counted likewise. A percentage is null where the mean size is within the margin. Agreement between methods doesn't show that they're right.", "quantities": [{"quantity": "adsorption energy, in eV", "methods_and_checks": ["Plane-wave PAW DFT, with one adsorbate in a periodic slab's cell. A learned potential proposed the poses, r²SCAN+rVV10 relaxed the best, and the other functionals took its lowest structure, which they relaxed again on metals and left as it was elsewhere, so another form may be lower in them. Each value is for the lowest structure found in which the adsorbate stays whole, counted from the clean slab and the free adsorbate, and is negative for binding. A member that reacted in every start, or in effect in its lowest structure, is missing. Reactions weren't searched for and no barrier was calculated, so a member with no remark on a lower product may be only metastable too. Members can also differ in their cell, as each one's coverage shows, and unlike surfaces in their slab's thickness and in how fully they're ended."], "members": [{"member": "diamond(100)-(2×1), with one H on each dimer atom", "note": "1.0 per nm²; no bond to the surface; its class is unchecked against measurements", "r²SCAN+rVV10": -0.37, "rev-vdW-DF2": -0.31, "RPBE-D3": -0.36, "HSE06-D3": -0.41, "ωB97M-V": -0.44}, {"member": "Si(100)-(2×1), with one H on each dimer atom", "note": "0.8 per nm²; no bond to the surface; its class is unchecked against measurements", "r²SCAN+rVV10": -0.3, "rev-vdW-DF2": -0.3, "RPBE-D3": -0.3, "HSE06-D3": -0.44, "ωB97M-V": -0.39}, {"member": "Si₀.₅Ge₀.₅(100)-(2×1), with one H on each dimer atom", "note": "0.8 per nm²; no bond to the surface; its class is unchecked against measurements", "r²SCAN+rVV10": -0.33, "rev-vdW-DF2": -0.31, "RPBE-D3": -0.34, "HSE06-D3": -0.47, "ωB97M-V": -0.41}], "agreement": {"margin": 0.05, "all methods": {"on_each_member's_sign": {"agree": 3, "disagree": 0}, "on_each_pair's_order": {"agree": 0, "disagree": 0, "too_close_to_tell": 3}}, "rev-vdW-DF2 against r²SCAN+rVV10": {"on_each_member's_sign": {"agree": 3, "disagree": 0}, "on_each_pair's_order": {"agree": 0, "disagree": 0, "too_close_to_tell": 3}, "mean_difference": 0.0267, "mean_absolute_difference_as_percent_of_the_mean_size": 8.0, "mean_absolute_difference_in_changes_between_members_as_percent_of_their_mean_size": null}, "RPBE-D3 against r²SCAN+rVV10": {"on_each_member's_sign": {"agree": 3, "disagree": 0}, "on_each_pair's_order": {"agree": 1, "disagree": 0, "too_close_to_tell": 2}, "mean_difference": 0.0, "mean_absolute_difference_as_percent_of_the_mean_size": 2.0, "mean_absolute_difference_in_changes_between_members_as_percent_of_their_mean_size": null}, "HSE06-D3 against r²SCAN+rVV10": {"on_each_member's_sign": {"agree": 3, "disagree": 0}, "on_each_pair's_order": {"agree": 0, "disagree": 0, "too_close_to_tell": 3}, "mean_difference": -0.107, "mean_absolute_difference_as_percent_of_the_mean_size": 32.0, "mean_absolute_difference_in_changes_between_members_as_percent_of_their_mean_size": null}, "ωB97M-V against r²SCAN+rVV10": {"on_each_member's_sign": {"agree": 3, "disagree": 0}, "on_each_pair's_order": {"agree": 0, "disagree": 0, "too_close_to_tell": 3}, "mean_difference": -0.08, "mean_absolute_difference_as_percent_of_the_mean_size": 24.0, "mean_absolute_difference_in_changes_between_members_as_percent_of_their_mean_size": null}}}]}